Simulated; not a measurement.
{"property": "segregation of a dopant, solute or vacancy to a planar fault", "host": "RuAl", "host_structure": "B2", "fault": "antiphase boundary on (1 1 0), with a shift of 1/2[1 -1 1]", "guest": "Ti on a site of Al", "series": ["Guests on sites of Al at the antiphase boundary on (1 1 0), with a shift of 1/2[1 -1 1] in B2 RuAl"], "definition": "A segregation energy is that of the cell with the guest at a site, less that with it at the reference, 11.6 Å from the fault's middle. A negative one means that the fault binds the guest. As the clean fault relaxed, its two sides moved 0.6 Å sideways from the ideal structure's.", "method": "r²SCAN, with plane waves and PAW, in a fixed periodic cell of 132 sites, in which the faults lie 23 Å apart and the guest 8.4 Å from its images. The learned potential PET-MAD, which knows no charge, relaxed 15 starts, with the guest or its neighbours pushed off each site. r²SCAN relaxed every atom, from each ideal site, keeping each start's symmetry. The plane waves faded out smoothly about a cutoff of 450 eV, with Gaussian smearing of 0.2 eV, and energies are taken to zero width. It was relaxed on 3×3×1 k-points, and its energy is on 9×8×2. The DFT code's search for lower electronic states ran on each final structure, on the coarser mesh, and included magnetic ones. PBEsol and RPBE repeated the main sites as single points on r²SCAN's structures, at 360 and 360 eV. The structures were scaled by 0.998 for PBEsol and 1.013 for RPBE, which brings the pure host to that functional's own volume. There is no spin–orbit coupling, and no vibration or temperature. Neighbours are listed out to 3.15 Å, or to 1.22 times the nearest one's distance if that is more.", "known_errors": "These segregation energies haven't been checked against measurements. Wider or longer cells, or denser k-meshes, moved the energies of ten substitutional solutes in nonmagnetic elemental metals by 0.005 eV (5%) on average, and at most by 0.02. Larger cells weren't tried in compounds. A search with three times the starts and no symmetry changed one of 13 cases drawn at random, none of them an interstitial, by over 0.01 eV. That was Ni in TiN, by 0.06, which can leave its site in several directions. A metal's expansion is an estimate, corrected by the finer mesh's stress and a guessed stiffness, and can differ by 0.05 Å from its relaxed structure's.", "segregation_energy_on_the_site_nearest_the_fault's_middle_eV": {"r2SCAN": -0.043, "PBEsol": -0.045, "RPBE": -0.024}, "agreement": "The methods agree on the sign. They span 0.021, or 56% of their mean size.", "sites": [{"height_ang": -1.13, "segregation_energy_eV": {"r2SCAN": -0.043, "PBEsol": -0.045, "RPBE": -0.024}, "r2SCAN": {"without_the_guest": {"neighbours_ang": "2 Ru at 2.525, 2 Ru at 2.578, 2 Ru at 2.598, 1 Ru at 2.761, 2 Al at 2.876, 1 Al at 2.922, 1 Al at 2.974, 2 Al at 2.983"}, "neighbours_ang": "1 Ru at 2.516, 1 Ru at 2.521, 2 Ru at 2.573, 2 Ru at 2.619, 1 Ru at 2.848, 1 Al at 2.886, 1 Al at 2.893, 1 Al at 2.920, 2 Al at 2.986, 1 Al at 2.990", "move_off_the_site_ang": 0.05, "bader_charge_e": 1.42, "segregation_on_the_coarser_mesh_eV": -0.029}}, {"height_ang": -3.19, "segregation_energy_eV": {"r2SCAN": 0.072, "PBEsol": 0.069, "RPBE": 0.063}, "r2SCAN": {"without_the_guest": {"neighbours_ang": "2 Ru at 2.574, 4 Ru at 2.583, 2 Ru at 2.670, 1 Al at 2.922, 1 Al at 2.965, 2 Al at 2.976, 2 Al at 2.983"}, "neighbours_ang": "2 Ru at 2.553, 4 Ru at 2.604, 1 Ru at 2.737, 1 Ru at 2.742, 2 Al at 2.942, 1 Al at 2.971, 2 Al at 2.978, 1 Al at 3.005", "move_off_the_site_ang": 0.06, "segregation_on_the_coarser_mesh_eV": 0.076}}, {"height_ang": -5.28, "segregation_energy_eV": {"r2SCAN": -0.008}, "r2SCAN": {"without_the_guest": {"neighbours_ang": "4 Ru at 2.583, 4 Ru at 2.588, 1 Al at 2.965, 2 Al at 2.979, 3 Al at 2.984"}, "neighbours_ang": "6 Ru at 2.604, 2 Ru at 2.622, 4 Al at 2.974, 1 Al at 2.979, 1 Al at 2.985", "move_off_the_site_ang": 0.02, "segregation_on_the_coarser_mesh_eV": -0.02}}, {"height_ang": -9.5, "segregation_energy_eV": {"r2SCAN": 0.005}, "r2SCAN": {"without_the_guest": {"neighbours_ang": "8 Ru at 2.583, 4 Al at 2.983, 2 Al at 2.987"}, "neighbours_ang": "7 Ru at 2.606, 1 Ru at 2.610, 3 Al at 2.978, 3 Al at 2.982", "move_off_the_site_ang": 0.0, "segregation_on_the_coarser_mesh_eV": 0.003}}, {"height_ang": -11.61, "role": "the reference", "stands_at_eV": 0.0, "r2SCAN": {"without_the_guest": {"neighbours_ang": "8 Ru at 2.584, 6 Al at 2.982"}, "neighbours_ang": "6 Ru at 2.606, 2 Ru at 2.610, 2 Al at 2.975, 4 Al at 2.980", "move_off_the_site_ang": 0.0}}], "relaxation_volume_at_the_reference_from_the_cell's_pressure_r2SCAN_ang3": 2.4, "clean_fault_r2SCAN": {"energy_mJ_per_m2": 610, "expansion_along_the_normal_ang": 0.17, "volume_for_each_site_ang3": 13.37}, "perfect_crystal_r2SCAN": {"space_group": "Pm-3m (221)", "unstrained_cell_to_which_the_indices_refer": {"a_ang": 2.983, "b_ang": 2.983, "c_ang": 2.983, "alpha": 90.0, "beta": 90.0, "gamma": 90.0}, "bulk_modulus_at_fixed_shape_and_sites_GPa": 220}, "structures_r2SCAN": {"about": "The atoms are those nearest the guest, in Å from it, with z along the fault's normal.", "cell_ang": [[0.0, 8.438, 0.0], [-8.95, 0.0, 0.0], [-1.492, 0.559, 23.374]], "at_a_height_of_-1.13_ang": ["Ti 0.000 0.000 0.000", "Ru 1.488 -0.052 -2.028", "Ru -1.496 -0.053 -2.028", "Ru 1.504 2.081 0.151", "Ru -1.506 2.082 0.152", "Ru 1.487 -2.146 0.183", "Ru -1.492 -2.146 0.184", "Ru -0.009 -1.671 2.306", "Al 1.486 0.430 2.436", "Al -1.502 0.429 2.435", "Al -0.005 2.065 -2.064", "Al -0.004 -2.177 -2.042", "Al 2.987 -0.027 0.022", "Al -2.990 -0.025 0.023", "Ru -0.009 2.537 2.254", "Ru 2.976 -1.667 2.279", "Ru -2.994 -1.667 2.279", "Al -0.003 -0.056 -4.156", "Al 2.993 2.053 -2.060", "Al -2.998 2.053 -2.059", "Al -0.002 4.198 0.020", "Al 2.980 -2.170 -2.047", "Al -2.986 -2.170 -2.047", "Ru -0.007 0.458 4.475", "Ru 2.973 2.559 2.263", "Ru -2.991 2.558 2.263", "Al 1.479 -3.790 2.429", "Al -1.497 -3.790 2.431"], "at_the_reference": ["Ti 0.000 0.000 0.000", "Ru -1.503 -0.002 2.128", "Ru 1.503 0.002 -2.128", "Ru 1.507 -2.126 -0.001", "Ru 1.507 2.126 0.000", "Ru -1.507 -2.126 0.000", "Ru -1.507 2.126 0.001", "Ru 1.509 -0.002 2.129", "Ru -1.509 0.002 -2.129", "Al 2.975 0.000 0.001", "Al -2.975 0.000 -0.001", "Al -0.002 -2.108 -2.106", "Al 0.002 2.108 2.106", "Al 0.002 -2.111 2.105", "Al -0.002 2.111 -2.105", "Al 0.000 4.219 0.000", "Al 2.988 -2.113 -2.114", "Al 2.987 2.116 -2.114", "Al -2.987 -2.116 2.114", "Al -2.988 2.113 2.114", "Al 0.003 0.000 4.229", "Al -0.003 0.000 -4.229", "Al 2.992 2.113 2.114", "Al -2.992 -2.113 -2.114", "Al 2.991 -2.116 2.114", "Al -2.991 2.116 -2.114"]}, "run_times": ["r²SCAN relaxation of the perfect crystal, in the DFT code (2 atoms): 15 s on 8 vCPUs (AMD EPYC).", "a search of a boundary's structures on the learned potential PET-MAD (22 atoms): 35 s on 16 vCPUs (Intel Xeon).", "r²SCAN relaxation of a fault, with single points of it and of the perfect crystal, in the DFT code (22 atoms): 581 s on 16 vCPUs (AMD EPYC).", "a search of a guest's sites and forms on the learned potential PET-MAD (132 atoms): 44 s on 16 vCPUs (AMD EPYC).", "r²SCAN runs of the wide cell without a guest, in the DFT code, 2 runs (132 atoms): 273 to 456 s each on 16 vCPUs (AMD EPYC).", "r²SCAN relaxation and single point of a guest at one site, in the DFT code, 5 runs (132 atoms): 1,181 to 1,778 s each on 16 vCPUs (AMD EPYC).", "PBEsol search for the perfect crystal's volume, in the DFT code (2 atoms): 6 s on 8 vCPUs (AMD EPYC).", "PBEsol single points on r²SCAN's structures, in the DFT code, 3 runs (132 atoms): 533 to 805 s each on 16 vCPUs (AMD EPYC, Intel Xeon).", "RPBE search for the perfect crystal's volume, in the DFT code (2 atoms): 9 s on 8 vCPUs (AMD EPYC).", "RPBE single points on r²SCAN's structures, in the DFT code, 3 runs (132 atoms): 626 to 799 s each on 16 vCPUs (Intel Xeon)."]}